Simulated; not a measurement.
{"formula": "ZrTaCu", "space_group": "P4/nmm", "property": "Bader charges", "method": {"name": "r²SCAN, with Bader's analysis of the density", "program": "our DFT code", "known_error": "In our tests on over 100 crystals, our DFT code's and VASP's mean charges of an element differed by 0.01 e in the median, and by about 0.3 e at most, in perchlorates, where our DFT code's match a calculation with all the electrons."}, "notes": ["A Bader charge is not an oxidation state: in a salt it's usually smaller, and in an alloy it also counts how the atoms share the space.", "Our own script averages the atoms' charges, and gives any maximum of the density on a bond between two like atoms of a non-metal or metalloid to those atoms.", "Electrons between the atoms, as in an electride, count as an atom's unless the density has a maximum there.", "The values leave out spin–orbit coupling."], "values": {"mean_charges_e": {"Zr": 1.15, "Ta": -0.43, "Cu": -0.72}, "mean_basin_volumes_Å3": {"Zr": 15.4, "Ta": 20.5, "Cu": 16.6}}, "structure": {"origin_choice": 2, "cell": {"a": 3.347, "c": 9.372}, "sites": [["Zr", "2c", 0.25, 0.25, 0.2267], ["Ta", "2c", 0.25, 0.25, 0.58], ["Cu", "2c", 0.25, 0.25, 0.9335]], "relaxed_in": "r²SCAN", "starting_structure": "a guess, made by putting other elements into a known structure and scaling its cell"}, "ground_state": {"method": "r²SCAN", "program": "our DFT code", "energy_above_hull_meV_per_atom": 65, "magnetic_order": "none"}, "run_times": {"this_property": ["Our DFT code, r²SCAN single point with Bader charges (6 atoms, 864 k-points): 25 s on 4 vCPUs (AMD EPYC)."]}}